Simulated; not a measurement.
{"formula": "Tl6AtBr5", "space_group": "C2/m", "property": "Bader charges", "method": {"name": "r²SCAN+rVV10, with Bader's analysis of the density", "program": "our DFT code", "known_error": "In our tests on over 100 crystals, our DFT code's and VASP's mean charges of an element differed by 0.01 e in the median, and by about 0.3 e at most, in perchlorates, where our DFT code's match a calculation with all the electrons."}, "notes": ["A Bader charge is not an oxidation state: in a salt it's usually smaller, and in an alloy it also counts how the atoms share the space.", "Our own script averages the atoms' charges, and gives any maximum of the density on a bond between two like atoms of a non-metal or metalloid to those atoms.", "The values leave out spin–orbit coupling.", "The remaining notes are on the crystal's structure and ground state.", "Nearly all the compounds of At from which the hull is built are copies of like elements' compounds, so a missing competing phase is likelier than usual.", "Spin–orbit coupling, left out unless a result names it, is strong in At. In our r²SCAN tests it raised four astatides' formation energies by 0.2 eV per At atom, lowered KAtF₄'s by as much, and narrowed the astatides' gaps by up to 0.9 eV.", "Without spin–orbit coupling, the gap in r²SCAN+rVV10 of a halide of Tl or Pb is typically about 10% too narrow.", "With spin–orbit coupling a gap in r²SCAN+rVV10 is usually too narrow, so it needn't be nearer the real one than the gap without."], "structure": {"cell": {"a": 8.089, "b": 14.335, "c": 8.188, "beta": 110.3}, "sites": [["Tl", "4i", 0.2696, 0, 0.7511], ["Tl", "8j", 0.2367, 0.3258, 0.7376], ["At", "2a", 0, 0, 0], ["Br", "2d", 0, 0.5, 0.5], ["Br", "4g", 0, 0.3257, 0], ["Br", "4h", 0, 0.1539, 0.5]], "relaxed_in": "r²SCAN+rVV10", "starting_structure": "a guess, made by putting other elements into another crystal's structure, with its cell estimated from like compounds, by learned potentials and a fit to DFT's volumes"}, "values": {"mean_charges_e": {"Tl": 0.64, "At": -0.5, "Br": -0.67}, "mean_basin_volumes_Å3": {"Tl": 33.1, "At": 52.0, "Br": 39.0}}, "ground_state": {"method": "r²SCAN+rVV10", "program": "our DFT code", "energy_above_hull_meV_per_atom": 36, "magnetic_order": "none"}, "run_times": {"this_property": ["Our DFT code, r²SCAN+rVV10 single point with Bader charges (12 atoms, 100 k-points): 17 s on 16 vCPUs (Intel Xeon)."]}}